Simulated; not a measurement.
{"formula": "Ag2Mo2O5(SeO3)2", "space_group": "C2/c", "property": "band gap", "method": {"name": "HSE06, without phonons or spin–orbit coupling, but for the values that name the coupling", "program": "dft", "known_error": "In our tests on 25 oxides of early transition metals to which it gave 2 to 4 eV, HSE06 missed the measured gap, mostly an edge of absorption, by 0.4 eV on average, and was usually too wide."}, "notes": ["HSE06's band edges were sought on its k-mesh, at points where the ground state's bands lie at or near their edges, and where its own levels pointed to a narrower gap. So a place that symmetry doesn't fix is usually taken from those bands, and is only rough.", "Coordinates of k are in the reciprocal axes of the conventional cell."], "structure": {"cell": {"a": 16.658, "b": 6.52, "c": 9.452, "beta": 115.01}, "sites": [["Ag", "4c", 0.25, 0.25, 0], ["Ag", "4e", 0, 0.7192, 0.25], ["Mo", "8f", 0.102, 0.2173, 0.2252], ["Se", "8f", 0.167, 0.2543, 0.6102], ["O", "4e", 0, 0.1255, 0.25], ["O", "8f", 0.0575, 0.2638, 0.0289], ["O", "8f", 0.1095, 0.4586, 0.3066], ["O", "8f", 0.1224, 0.1036, 0.7059], ["O", "8f", 0.1776, 0.0984, 0.4758], ["O", "8f", 0.227, 0.2384, 0.2369]], "relaxed_in": "r²SCAN", "starting_structure": "a guess, made by putting other elements into another crystal's structure, and relaxing or resizing it with learned potentials"}, "values": {"band_gap_eV": 3.21, "gap_type": "direct", "valence_top_at": "near k = (0.03, 0.03, −0.16)", "conduction_bottom_at": "near k = (0.03, 0.03, −0.16)", "least_direct_gap_eV": 3.21, "band_gap_with_spin_orbit_eV": 3.14}, "ground_state": {"method": "r²SCAN", "program": "dft", "energy_above_hull_meV_per_atom": 0, "band_gap_eV": 2.06, "magnetic_order": "none"}, "notes_on_the_results": {"notes": ["The conduction bands are as low at Γ, to within 0.01 eV.", "The gap with spin–orbit coupling is HSE06's, less the 0.07 eV that the coupling takes from the gap in r²SCAN on this structure."]}, "run_times": {"this_property": ["HSE06 single point with band energies (34 atoms, 30 k-points, bands at 8 k-points): 45 s on 32 vCPUs (AMD EPYC).", "r²SCAN+SOC single point with band energies (34 atoms, 24 k-points, with a search for the band edges over many further k-points): 35 s on 16 vCPUs (AMD EPYC).", "Together these used 33 vCPU-minutes.", "Of these, the runs added for a study of the band edges with spin–orbit coupling (methods run: r²SCAN+SOC) used 9.3 vCPU-minutes.", "A calculation may also rest on runs that weren't added for it."]}}